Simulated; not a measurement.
{"series": "Pairs of F on a site of C with a defect on a site of Si in 4H-SiC, at the charge 0", "what_changes": "the partner", "about": "These values are gathered from the members' own records, and the series may have further members that aren't given here. A pair of members is compared in the methods that have both. The methods disagree on it if two put it in opposite orders, each by more than any stated margin, and it's otherwise too close to tell if one is within that margin. Signs are counted likewise. A percentage is null where the mean size is within the margin. Agreement between methods doesn't show that they're right.", "quantities": [{"quantity": "the relaxation volume, in Å³", "methods_and_checks": ["Plane-wave PAW DFT, from supercells' stresses, with each method on its own lattice. Against measurements, and as a share of their mean size, HSE06 missed the volumes of 12 dopants in Si, Ge, GaAs and diamond by 20% on average, the pressure shifts of 16 levels in Si, Ge, GaAs and InP by 19%, and the traceless dipoles of 6 defects in Si and diamond by 26%, with every clear sign right. Most of those levels' shifts are largely the band's own. No other host was checked, and so no oxide or nitride."], "members": [{"member": "Al on a site of Si", "HSE06": 7.0, "DD-r²SCAN": 7.0, "r²SCAN": 7.3}, {"member": "As on a site of Si", "HSE06": 8.8, "DD-r²SCAN": 8.8, "r²SCAN": 9.2}, {"member": "B on a site of Si", "HSE06": -1.4, "DD-r²SCAN": -1.2, "r²SCAN": -1.1}, {"member": "C on a site of Si", "HSE06": -2.6, "DD-r²SCAN": -2.4, "r²SCAN": -2.2}, {"member": "Ga on a site of Si", "HSE06": 8.3, "DD-r²SCAN": 8.2, "r²SCAN": 8.5}, {"member": "Ge on a site of Si", "HSE06": 8.4, "DD-r²SCAN": 8.5, "r²SCAN": 8.8}, {"member": "P on a site of Si", "HSE06": 5.5, "DD-r²SCAN": 5.6, "r²SCAN": 5.8}, {"member": "Sc on a site of Si", "HSE06": 12.5, "DD-r²SCAN": 12.6, "r²SCAN": 12.7}, {"member": "Ti on a site of Si", "HSE06": 9.6, "DD-r²SCAN": 9.7, "r²SCAN": 9.9}, {"member": "a vacancy of Si", "HSE06": 3.6, "DD-r²SCAN": 3.5, "r²SCAN": 3.6}, {"member": "vanadium on a site of Si", "HSE06": 9.2, "DD-r²SCAN": 9.3, "r²SCAN": 9.3}], "agreement": {"margin": 0.7, "all methods": {"on_each_member's_sign": {"agree": 11, "disagree": 0}, "on_each_pair's_order": {"agree": 48, "disagree": 0, "too_close_to_tell": 7}}, "DD-r²SCAN against HSE06": {"on_each_member's_sign": {"agree": 11, "disagree": 0}, "on_each_pair's_order": {"agree": 50, "disagree": 0, "too_close_to_tell": 5}, "mean_difference": 0.0636, "mean_absolute_difference_as_percent_of_the_mean_size": 1.4, "mean_absolute_difference_in_changes_between_members_as_percent_of_their_mean_size": 2.2}, "r²SCAN against HSE06": {"on_each_member's_sign": {"agree": 11, "disagree": 0}, "on_each_pair's_order": {"agree": 48, "disagree": 0, "too_close_to_tell": 7}, "mean_difference": 0.264, "mean_absolute_difference_as_percent_of_the_mean_size": 3.8, "mean_absolute_difference_in_changes_between_members_as_percent_of_their_mean_size": 2.8}}}]}